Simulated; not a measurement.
{"material": "Pbcn CaNb₂O₆(010) on P2/c InNbO₄(110)", "family": "junctions of semiconductors and insulators", "design": {"substrate": "InNbO4", "film": "CaNb2O6", "fit": 1}, "method": "One abrupt interface between two stoichiometric slabs in vacuum, at 0 K, with the film strained to the substrate. Indices are on the axes of each space group's standard setting. Each crystal was relaxed beforehand in r²SCAN+rVV10 in VASP. The learned potential PET-MAD ranked its faces and endings, and with D3 chose the arrangement, and but for magnetic metals and some other magnets set the film's thinning and inner displacements and each slab's far face, which DFT holds as they are. r²SCAN+rVV10 in our DFT code (PAW, 480 eV, dipole correction) relaxed up to 6 Å on each side of the interface, and the same atoms of each slab alone, for up to three pairs of endings. The values are those of the pair with the highest work of separation less the cost of its two cuts, which is the potential's less what the bare slabs gain in DFT. Band edges are those of the unstrained bulk crystals in HSE06, plus any spin–orbit shift from r²SCAN in VASP, lined up by the atoms' potentials in each slab's middle, and followed to the interface along any field there.", "check_against_measurements": {"summary": "The valence offsets were compared with published measurements on 103 pairs, whatever face was measured, and the conduction offsets on 40, many of them derived from measured gaps. They were 0.91 and 0.93 eV off (root mean square). Half of the valence offsets were within 0.38 eV, but 19 missed by over 1 eV, and the worst by 3.9 eV. Sorted afterwards, those with a face that is said to be made neutral by a partly filled plane, or with a warning of a field, did no better than predicting no change, and those with a gap of over 6 eV were about 1.2 eV off. The work and the dipole are unchecked. About a fifth of the library was added after this comparison: most of its magnets, ordered alloys and semimetals, every crystal of over 24 atoms, and those with Pr, Nd or a noble gas.", "properties": {"valence offset": {"bar": "missed, with a mean error in a change of 0.92 eV, against a bar of 0.35 and 1.76 for predicting no change", "least_change_taken_as_resolved": "0.95 eV"}, "conduction offset": {"bar": "missed, with a mean error in a change of 0.70 eV, against a bar of 0.35 and 1.42 for predicting no change", "least_change_taken_as_resolved": "0.95 eV"}}}, "warnings": ["Only those faces of CaNb₂O₆ that have small cells were tried, so it may have one of lower energy.", "Nothing tests how far the two crystals would react in time, or whether this interface could be grown. Other faces, endings or oxygen contents can give very different values."], "caution": "Some of these results are doubtful; see the notes after them.", "substrate": {"formula": "InNbO4", "space_group": "P2/c", "lattice_lengths_A": [4.849, 5.783, 5.146], "face": "(110)", "cells_in_the_ending": 1, "outer_planes_before_relaxing": "InNbO₂, O₂ at 0.8 Å, O₂ at 2.0 Å, InNbO₂ at 2.7 Å", "on_the_relaxed_bare_face": "each element's outermost atom lies at a depth of 0.0 Å for O, 0.6 Å for In and 0.7 Å for Nb", "hse06_gap_eV": 4.87, "r2scan_rvv10_gap_without_spin_orbit_coupling_eV": 3.82, "spin_orbit_coupling_included": true, "bare_ionisation_energy_eV": 8.07, "bare_electron_affinity_eV": 3.2}, "film": {"formula": "CaNb2O6", "space_group": "Pbcn", "lattice_lengths_A": [14.981, 5.737, 5.206], "face": "(010)", "cells_in_the_ending": 1, "outer_planes_before_relaxing": "O₄, Nb₂O₂ at 0.5 Å, Ca₂ at 1.0 Å, Nb₂O₂ at 1.5 Å", "on_the_relaxed_bare_face": "each element's outermost atom lies at a depth of 0.0 Å for O, 1.0 Å for Ca and 1.1 Å for Nb", "note": "The lattice lengths are the unstrained crystal's, and the bare levels the strained film's.", "hse06_gap_eV": 5.28, "r2scan_rvv10_gap_without_spin_orbit_coupling_eV": 4.18, "spin_orbit_coupling_included": true, "bare_ionisation_energy_eV": 8.67, "bare_electron_affinity_eV": 3.39}, "fit": "1 cell of CaNb₂O₆(010) on 2 of InNbO₄(110), with [001] along [001], in 77.7 Å² and 246 atoms; the film is strained by +0.9% and −1.3% in the plane and +0.3% along its normal", "values": {"valence_offset_eV": -0.86, "conduction_offset_eV": -0.44, "work_of_separation_J_per_m2": 1.25, "shortest_distance_across_A": 1.97, "interface_dipole_eV": -0.26, "alignment": "staggered (type II), with the lower conduction edge in CaNb₂O₆ and the higher valence edge in InNbO₄"}, "standard_errors": {}, "definitions": {"valence_offset_eV": "The film's valence edge less the substrate's.", "conduction_offset_eV": "The film's conduction edge less the substrate's.", "work_of_separation_J_per_m2": "The energy to part the interface into two relaxed slabs, with the film still strained.", "shortest_distance_across_A": "The shortest distance between an atom of the substrate and one of the film.", "interface_dipole_eV": "How far joining raises the film's levels against the substrate's, from where a common vacuum level puts them."}, "search": ["the learned potential PET-MAD, with D3's dispersion, relaxed 32 placings, and has a work of separation of 1.22 J/m² for this one", "InNbO₄ ends, before relaxing and in one cell of its face, in InNbO₂, O₂ at 0.8 Å, O₂ at 2.0 Å, InNbO₂ at 2.7 Å", "CaNb₂O₆ ends, before relaxing and in one cell of its face, in O₄, Nb₂O₂ at 0.5 Å, Ca₂ at 1.0 Å, Nb₂O₂ at 1.5 Å"], "other_endings": [], "bonding": "shortest distance across 1.97 Å (Nb–O, the film's atom first); contacts within 1.17 times their covalent radii and 0.7 Å of both atoms' shortest: Nb–O 2.6 per nm² at 1.97–2.05 Å, O–In 3.9 per nm² at 2.10–2.40 Å, O–Nb 2.6 per nm² at 2.13–2.28 Å, Ca–O 2.6 per nm² at 2.37–2.46 Å", "structure": {"cell_A": [[5.146, 0.0, 0.0], [-0.173, 15.094, 0.0], [0.0, 0.0, 51.84]], "symbols": "O O Nb In O O O O In Nb O O O O Nb In O O O O In Nb O O O O Nb In O O O O In Nb O O O O Nb In O O O O In Nb O O O O Nb In O O O O In Nb O O O O Nb In O O O O In Nb O O O O Nb In O O O O In Nb O O O O Nb In O O O O In Nb O O O O Nb In O O O O In Nb O O O O Nb In O O O O In Nb O O O O O O O O Nb Nb Ca Ca Nb Nb O O O O O O O O O O O O Nb Nb Ca Ca Nb Nb O O O O O O O O O O O O Nb Nb Ca Ca Nb Nb O O O O O O O O O O O O Nb Nb Ca Ca Nb Nb O O O O O O O O O O O O Nb Nb Ca Ca Nb Nb O O O O O O O O O O O O Nb Nb Ca Ca Nb Nb O O O O O O O O O O O O Nb Nb Ca Ca Nb Nb O O O O O O", "substrate_atoms": 120, "positions_from_the_learned_potential_A": [[1.76, 4.56, 6.6], [1.28, 1.05, 6.55], [1.27, 2.82, 7.26], [1.54, 6.58, 7.18], [4.7, 3.19, 7.66], [3.4, 7.21, 7.8], [2.15, 2.55, 8.89], [0.53, 6.24, 8.98], [3.98, 3.42, 9.6], [4.0, 7.19, 9.52], [4.82, 1.37, 9.78], [3.05, 5.29, 9.8], [2.35, 7.55, 10.59], [0.63, 3.93, 10.66], [1.42, 5.63, 10.87], [1.43, 1.82, 10.88], [4.95, 6.62, 11.39], [3.19, 2.85, 11.55], [2.17, 5.52, 12.59], [0.46, 1.75, 12.74], [3.95, 6.56, 13.25], [3.99, 2.77, 13.26], [4.75, 4.48, 13.46], [3.04, 0.85, 13.5], [2.37, 3.1, 14.35], [0.57, 7.02, 14.38], [1.42, 1.18, 14.59], [1.37, 4.94, 14.6], [4.94, 2.2, 15.1], [3.15, 5.98, 15.25], [2.17, 1.09, 16.31], [0.38, 4.87, 16.46], [3.95, 2.12, 16.96], [3.9, 5.88, 16.97], [4.75, 0.05, 17.18], [2.95, 3.97, 17.21], [2.28, 6.21, 18.06], [0.57, 2.59, 18.09], [1.33, 4.3, 18.3], [1.37, 0.51, 18.31], [4.86, 5.31, 18.82], [3.15, 1.55, 18.97], [2.14, 4.19, 19.99], [0.39, 0.43, 20.18], [3.88, 5.27, 20.66], [3.92, 1.46, 20.68], [4.71, 3.13, 20.87], [2.91, 7.12, 20.98], [2.31, 1.77, 21.76], [0.56, 5.67, 21.72], [1.25, 7.41, 22.14], [1.37, 3.62, 22.0], [4.84, 0.81, 22.57], [3.14, 4.65, 22.62], [2.18, 7.3, 23.69], [0.32, 3.47, 23.81], [3.95, 0.42, 24.34], [4.27, 4.84, 24.14], [4.93, 6.54, 24.06], [2.94, 4.52, 25.44], [1.67, 12.1, 6.6], [1.2, 8.6, 6.55], [1.18, 10.36, 7.26], [1.45, 14.13, 7.18], [4.62, 10.74, 7.66], [3.31, 14.76, 7.8], [2.06, 10.1, 8.89], [0.44, 13.78, 8.98], [3.89, 10.97, 9.6], [3.92, 14.73, 9.52], [4.73, 8.91, 9.78], [2.97, 12.83, 9.8], [2.44, 0.0, 10.59], [0.54, 11.48, 10.66], [1.33, 13.18, 10.87], [1.34, 9.37, 10.88], [4.86, 14.16, 11.39], [3.11, 10.39, 11.55], [2.09, 13.07, 12.59], [0.38, 9.3, 12.74], [3.86, 14.1, 13.25], [3.9, 10.31, 13.26], [4.66, 12.02, 13.46], [2.95, 8.4, 13.5], [2.28, 10.64, 14.35], [0.49, 14.57, 14.38], [1.33, 8.73, 14.59], [1.29, 12.49, 14.6], [4.86, 9.74, 15.1], [3.06, 13.52, 15.25], [2.09, 8.64, 16.31], [0.29, 12.42, 16.46], [3.86, 9.67, 16.96], [3.82, 13.43, 16.97], [4.66, 7.59, 17.18], [2.86, 11.52, 17.21], [2.2, 13.76, 18.06], [0.49, 10.14, 18.09], [1.24, 11.85, 18.3], [1.29, 8.06, 18.31], [4.77, 12.86, 18.82], [3.06, 9.09, 18.97], [1.98, 11.76, 20.03], [0.3, 7.99, 20.17], [3.78, 12.76, 20.67], [3.83, 8.97, 20.67], [4.55, 10.74, 20.9], [2.8, 14.59, 20.93], [2.23, 9.33, 21.79], [0.36, 13.21, 21.86], [1.2, 14.91, 22.01], [1.17, 11.12, 22.03], [4.91, 8.65, 22.53], [2.92, 12.17, 22.72], [1.85, 14.94, 23.71], [0.3, 11.29, 24.02], [3.86, 8.32, 24.32], [3.72, 11.72, 24.36], [3.74, 13.57, 25.13], [2.8, 10.1, 24.65], [0.05, 12.39, 45.29], [3.28, 9.16, 45.29], [0.91, 1.73, 45.07], [2.6, 4.73, 45.06], [2.58, 14.44, 44.86], [0.76, 7.12, 44.86], [4.06, 13.29, 44.26], [4.42, 8.26, 44.26], [4.33, 3.22, 44.35], [1.67, 10.78, 44.11], [1.68, 0.65, 43.88], [1.83, 5.81, 43.88], [-0.07, 14.61, 43.34], [3.4, 6.94, 43.34], [3.31, 12.0, 43.25], [0.02, 9.56, 43.25], [3.16, 1.69, 43.22], [0.35, 4.77, 43.23], [2.94, 4.72, 42.35], [0.56, 1.74, 42.36], [2.54, 9.38, 42.24], [0.79, 12.17, 42.24], [0.92, 6.92, 41.97], [2.4, 14.64, 41.97], [4.42, 5.68, 41.65], [4.22, 0.78, 41.65], [4.24, 10.77, 41.44], [1.75, 3.23, 41.12], [1.93, 8.26, 40.98], [1.4, 13.29, 40.98], [3.57, 7.07, 40.61], [4.9, 14.48, 40.61], [5.08, 4.53, 40.45], [3.57, 1.93, 40.45], [0.47, 9.28, 40.27], [2.86, 12.28, 40.26], [0.31, 12.27, 39.49], [3.02, 9.28, 39.49], [0.97, 1.9, 39.33], [2.53, 4.56, 39.33], [2.28, 14.44, 39.09], [1.05, 7.11, 39.09], [3.96, 13.26, 38.79], [4.52, 8.29, 38.79], [4.33, 3.23, 38.6], [1.67, 10.78, 38.3], [1.54, 0.75, 38.1], [1.97, 5.72, 38.1], [4.86, 14.65, 37.79], [3.62, 6.9, 37.79], [3.42, 12.11, 37.54], [-0.09, 9.45, 37.55], [3.03, 1.73, 37.4], [0.48, 4.73, 37.39], [3.05, 4.73, 36.61], [0.45, 1.73, 36.62], [2.49, 9.44, 36.46], [0.85, 12.11, 36.46], [1.05, 6.9, 36.22], [2.28, 14.66, 36.22], [4.54, 5.72, 35.91], [4.11, 0.74, 35.91], [4.24, 10.78, 35.7], [1.75, 3.23, 35.41], [1.95, 8.29, 35.21], [1.38, 13.26, 35.21], [3.62, 7.1, 34.91], [4.86, 14.45, 34.91], [-0.04, 4.57, 34.67], [3.54, 1.9, 34.68], [0.45, 9.28, 34.52], [2.88, 12.27, 34.51], [0.31, 12.27, 33.74], [3.02, 9.28, 33.74], [0.97, 1.9, 33.58], [2.53, 4.56, 33.58], [2.28, 14.44, 33.34], [1.05, 7.11, 33.34], [3.96, 13.26, 33.04], [4.52, 8.29, 33.04], [4.33, 3.23, 32.84], [1.67, 10.78, 32.55], [1.54, 0.75, 32.34], [1.97, 5.72, 32.34], [4.86, 14.65, 32.04], [3.62, 6.9, 32.03], [3.42, 12.11, 31.79], [-0.09, 9.45, 31.79], [3.03, 1.73, 31.64], [0.48, 4.73, 31.64], [3.06, 4.73, 30.92], [0.43, 1.71, 30.84], [2.44, 9.45, 30.76], [0.91, 12.06, 30.46], [1.04, 6.92, 30.52], [2.32, 14.64, 30.47], [4.53, 5.74, 30.2], [4.14, 0.7, 30.12], [4.19, 10.73, 29.98], [1.73, 3.27, 29.76], [1.87, 8.33, 29.48], [1.55, 13.27, 29.33], [3.58, 7.14, 29.21], [-0.14, 14.54, 29.0], [5.05, 4.54, 29.01], [3.46, 1.82, 28.89], [0.44, 9.38, 28.72], [3.2, 12.48, 28.8], [0.66, 12.56, 27.59], [3.01, 9.31, 28.07], [0.99, 2.22, 27.81], [2.48, 4.64, 28.06], [2.55, 14.54, 27.63], [0.91, 7.06, 27.78], [4.13, 13.35, 27.14], [4.43, 8.11, 27.44], [4.18, 3.33, 27.19], [1.56, 10.49, 26.67], [1.72, 0.88, 26.87], [1.86, 5.61, 26.7], [0.2, 0.05, 26.2], [3.24, 7.1, 26.36], [3.56, 11.69, 26.47], [-0.05, 9.02, 25.97], [3.0, 1.65, 25.76], [0.3, 4.87, 26.1]], "relaxed_positions_A": [[1.76, 4.56, 6.6], [1.28, 1.05, 6.55], [1.27, 2.82, 7.26], [1.54, 6.58, 7.18], [4.7, 3.19, 7.66], [3.4, 7.21, 7.8], [2.15, 2.55, 8.89], [0.53, 6.24, 8.98], [3.98, 3.42, 9.6], [4.0, 7.19, 9.52], [4.82, 1.37, 9.78], [3.05, 5.29, 9.8], [2.35, 7.55, 10.59], [0.63, 3.93, 10.66], [1.42, 5.63, 10.87], [1.43, 1.82, 10.88], [4.95, 6.62, 11.39], [3.19, 2.85, 11.55], [2.17, 5.52, 12.59], [0.46, 1.75, 12.74], [3.95, 6.56, 13.25], [3.99, 2.77, 13.26], [4.75, 4.48, 13.46], [3.04, 0.85, 13.5], [2.37, 3.1, 14.35], [0.57, 7.02, 14.38], [1.42, 1.18, 14.59], [1.37, 4.94, 14.6], [4.94, 2.2, 15.1], [3.15, 5.98, 15.25], [2.17, 1.09, 16.31], [0.38, 4.87, 16.46], [3.95, 2.12, 16.96], [3.9, 5.88, 16.97], [4.75, 0.05, 17.18], [2.95, 3.97, 17.21], [2.28, 6.21, 18.06], [0.57, 2.59, 18.09], [1.33, 4.3, 18.3], [1.37, 0.51, 18.31], [4.86, 5.31, 18.82], [3.15, 1.55, 18.97], [2.13, 4.19, 20.0], [0.39, 0.43, 20.2], [3.88, 5.27, 20.66], [3.92, 1.46, 20.68], [4.71, 3.14, 20.87], [2.91, 7.12, 21.01], [2.32, 1.77, 21.78], [0.54, 5.66, 21.76], [1.25, 7.4, 22.17], [1.36, 3.62, 21.99], [4.85, 0.83, 22.57], [3.12, 4.66, 22.64], [2.2, 7.31, 23.72], [0.31, 3.49, 23.81], [3.93, 0.44, 24.32], [4.28, 4.88, 24.12], [4.94, 6.6, 24.06], [2.95, 4.57, 25.44], [1.67, 12.1, 6.6], [1.2, 8.6, 6.55], [1.18, 10.36, 7.26], [1.45, 14.13, 7.18], [4.62, 10.74, 7.66], [3.31, 14.76, 7.8], [2.06, 10.1, 8.89], [0.44, 13.78, 8.98], [3.89, 10.97, 9.6], [3.92, 14.73, 9.52], [4.73, 8.91, 9.78], [2.97, 12.83, 9.8], [2.44, 0.0, 10.59], [0.54, 11.48, 10.66], [1.33, 13.18, 10.87], [1.34, 9.37, 10.88], [4.86, 14.16, 11.39], [3.11, 10.39, 11.55], [2.09, 13.07, 12.59], [0.38, 9.3, 12.74], [3.86, 14.1, 13.25], [3.9, 10.31, 13.26], [4.66, 12.02, 13.46], [2.95, 8.4, 13.5], [2.28, 10.64, 14.35], [0.49, 14.57, 14.38], [1.33, 8.73, 14.59], [1.29, 12.49, 14.6], [4.86, 9.74, 15.1], [3.06, 13.52, 15.25], [2.09, 8.64, 16.31], [0.29, 12.42, 16.46], [3.86, 9.67, 16.96], [3.82, 13.43, 16.97], [4.66, 7.59, 17.18], [2.86, 11.52, 17.21], [2.2, 13.76, 18.06], [0.49, 10.14, 18.09], [1.24, 11.85, 18.3], [1.29, 8.06, 18.31], [4.77, 12.86, 18.82], [3.06, 9.09, 18.97], [1.98, 11.75, 20.03], [0.3, 7.97, 20.19], [3.77, 12.75, 20.67], [3.84, 8.96, 20.67], [4.56, 10.73, 20.88], [2.79, 14.59, 20.94], [2.25, 9.32, 21.82], [0.35, 13.22, 21.87], [1.19, 14.91, 22.01], [1.16, 11.1, 22.03], [4.94, 8.69, 22.53], [2.91, 12.18, 22.72], [1.82, 14.94, 23.73], [0.29, 11.3, 24.03], [3.86, 8.38, 24.29], [3.71, 11.75, 24.35], [3.71, 13.59, 25.14], [2.79, 10.14, 24.68], [0.05, 12.4, 45.31], [3.28, 9.17, 45.3], [0.91, 1.74, 45.08], [2.6, 4.74, 45.07], [2.58, 14.45, 44.87], [0.76, 7.13, 44.88], [4.06, 13.3, 44.28], [4.41, 8.27, 44.27], [4.33, 3.23, 44.36], [1.66, 10.78, 44.13], [1.68, 0.66, 43.9], [1.83, 5.81, 43.9], [-0.07, 14.62, 43.36], [3.4, 6.95, 43.35], [3.31, 12.01, 43.27], [0.02, 9.56, 43.26], [3.15, 1.7, 43.24], [0.34, 4.78, 43.24], [2.94, 4.73, 42.37], [0.56, 1.75, 42.37], [2.54, 9.39, 42.25], [0.79, 12.18, 42.25], [0.92, 6.93, 41.99], [2.4, 14.65, 41.98], [4.42, 5.68, 41.66], [4.22, 0.79, 41.66], [4.24, 10.78, 41.45], [1.75, 3.23, 41.13], [1.93, 8.27, 40.99], [1.4, 13.3, 40.99], [3.57, 7.08, 40.62], [4.9, 14.49, 40.62], [5.08, 4.53, 40.47], [3.57, 1.94, 40.46], [0.47, 9.29, 40.28], [2.86, 12.28, 40.28], [0.31, 12.28, 39.5], [3.02, 9.29, 39.5], [0.97, 1.91, 39.35], [2.53, 4.57, 39.35], [2.28, 14.45, 39.1], [1.04, 7.11, 39.11], [3.95, 13.27, 38.81], [4.52, 8.3, 38.81], [4.33, 3.24, 38.61], [1.67, 10.79, 38.32], [1.54, 0.75, 38.11], [1.97, 5.73, 38.11], [4.85, 14.66, 37.8], [3.62, 6.91, 37.8], [3.42, 12.12, 37.55], [-0.09, 9.45, 37.56], [3.03, 1.74, 37.41], [0.48, 4.74, 37.41], [3.05, 4.74, 36.63], [0.45, 1.74, 36.63], [2.48, 9.45, 36.48], [0.85, 12.12, 36.48], [1.05, 6.91, 36.23], [2.28, 14.66, 36.23], [4.54, 5.73, 35.93], [4.11, 0.75, 35.93], [4.24, 10.79, 35.72], [1.75, 3.24, 35.43], [1.95, 8.3, 35.22], [1.38, 13.27, 35.22], [3.61, 7.11, 34.93], [4.85, 14.45, 34.93], [-0.04, 4.57, 34.69], [3.54, 1.9, 34.69], [0.45, 9.29, 34.53], [2.88, 12.28, 34.53], [0.31, 12.28, 33.75], [3.02, 9.29, 33.75], [0.97, 1.91, 33.59], [2.53, 4.57, 33.59], [2.28, 14.45, 33.35], [1.04, 7.11, 33.35], [3.95, 13.27, 33.05], [4.52, 8.3, 33.05], [4.33, 3.24, 32.86], [1.67, 10.79, 32.56], [1.54, 0.75, 32.36], [1.97, 5.73, 32.36], [4.85, 14.66, 32.05], [3.62, 6.91, 32.05], [3.42, 12.12, 31.8], [-0.09, 9.45, 31.8], [3.03, 1.74, 31.66], [0.48, 4.74, 31.65], [3.06, 4.74, 30.92], [0.44, 1.72, 30.86], [2.44, 9.44, 30.77], [0.9, 12.06, 30.48], [1.03, 6.93, 30.53], [2.33, 14.65, 30.48], [4.53, 5.76, 30.21], [4.13, 0.71, 30.13], [4.18, 10.75, 29.97], [1.73, 3.28, 29.77], [1.88, 8.34, 29.48], [1.55, 13.28, 29.34], [3.57, 7.15, 29.23], [-0.13, 14.56, 29.04], [5.06, 4.57, 29.01], [3.48, 1.84, 28.9], [0.43, 9.39, 28.73], [3.19, 12.5, 28.82], [0.66, 12.58, 27.6], [3.0, 9.33, 28.08], [1.0, 2.22, 27.81], [2.49, 4.65, 28.06], [2.56, 14.57, 27.65], [0.9, 7.07, 27.79], [4.13, 13.38, 27.13], [4.44, 8.13, 27.43], [4.18, 3.34, 27.18], [1.56, 10.52, 26.67], [1.72, 0.88, 26.86], [1.86, 5.62, 26.7], [0.18, 0.03, 26.23], [3.23, 7.12, 26.39], [3.57, 11.71, 26.48], [-0.04, 9.03, 25.97], [3.0, 1.67, 25.76], [0.3, 4.88, 26.09]], "largest_force_eV_per_A": 0.034}, "notes_on_the_results": {"warnings": ["The joined cell has rearranged, moving an atom of O in InNbO₄ by 2.1 Å, and another search could end elsewhere.", "The crystals have begun to react or mix, and the values include that. These atoms have lost at least half of their shortest bonds to their own crystal, and are bonded to the other: 1 O of InNbO₄ (from In to Nb)."]}, "run_times": ["structure search with the learned potential PET-MAD and D3 (246 atoms): 1,017 s on 16 vCPUs (AMD EPYC).", "r²SCAN+rVV10 potentials and edges of a bulk crystal in our DFT code, 2 runs (12 to 36 atoms): 7 to 12 s each on 16 vCPUs (AMD EPYC).", "HSE06 band edges of a bulk crystal in our DFT code (12 atoms): 10 s on 16 vCPUs (AMD EPYC).", "HSE06 band edges of a bulk crystal in our DFT code (36 atoms): 21 s on 60 vCPUs (AMD EPYC).", "r²SCAN+rVV10 relaxation of a slab in our DFT code, 3 runs (120 to 246 atoms): 152 to 1,618 s each on 16 vCPUs (AMD EPYC, Intel Xeon).", "r²SCAN+rVV10 single point of a slab in our DFT code, 3 runs (120 to 246 atoms): 73 to 411 s each on 16 vCPUs (AMD EPYC, Intel Xeon)."]}